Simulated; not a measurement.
{"formula": "Mg3Ir8B6", "space_group": "Fmmm", "property": "plasma frequency and Fermi velocity", "method": {"name": "r²SCAN", "program": "The DFT code and BoltzTraP2 26.3.1", "known_error": "In our tests on 28 metals, its plasma frequencies missed the measured ones by 13% in the median and were mostly too high, most of all in the magnets Fe and FeSn, at 1.7 and 2.6 times the measured."}, "notes": ["BoltzTraP2 interpolated the bands from 433 irreducible k-points. The sums over the Fermi surface are at 300 K, without spin–orbit coupling. The plasma frequency is Drude's, unscreened. All electrons are taken to have one mean free path λ, which isn't calculated. Correlations that make electrons heavier are left out."], "values": {"plasma_frequency_eV": 3.1, "rms_fermi_velocity_1e5_m_per_s": 5.46, "resistivity_times_mean_free_path_1e-16_ohm_m2": 28.9, "lowest_plasma_frequency_eV": 2.84, "highest_plasma_frequency_eV": 3.46, "resistivity_times_mean_free_path_along_best_axis_1e-16_ohm_m2": 23.3, "resistivity_times_mean_free_path_along_worst_axis_1e-16_ohm_m2": 34.0}, "structure": {"cell": {"a": 5.469, "b": 9.452, "c": 17.009}, "sites": [["Mg", "4a", 0, 0, 0], ["Mg", "8i", 0, 0, 0.1724], ["Ir", "8f", 0.25, 0.25, 0.25], ["Ir", "8i", 0, 0, 0.4163], ["Ir", "16j", 0.25, 0.25, 0.0862], ["B", "8h", 0, 0.3255, 0], ["B", "16m", 0, 0.1457, 0.3238]], "relaxed_in": "r²SCAN", "starting_structure": "a guess, made by putting other elements into a known structure and scaling its cell"}, "ground_state": {"method": "r²SCAN", "program": "dft", "energy_above_hull_meV_per_atom": 7, "magnetic_order": "none"}, "notes_on_the_results": {"notes": ["The plasma frequency is 3.46 eV along a, 2.97 along c and 2.84 along b, with a root mean square of 3.10. On their own k-mesh, these sums have 0.16 states per eV and atom at the Fermi level.", "The resistivity times λ is 23.3 × 10⁻¹⁶ Ω m² along a, 31.9 along c and 34.0 along b, with a harmonic mean of 28.9."]}, "run_times": {"this_property": ["r²SCAN single point with band energies, 5 runs (17 atoms, 245 k-points): from 7 s (bands at 72 k-points) to 32 s (bands at 320 k-points) on 16 vCPUs, summing to 1.7 min.", "BoltzTraP2, band interpolation and Boltzmann transport, 3 runs (17 atoms, 5 bands): from 4 s (72 irreducible k-points) to 8 s (433 irreducible k-points) on 4 vCPUs (AMD EPYC), summing to 17 s.", "Together these used 28 vCPU-minutes."]}}